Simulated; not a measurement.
{"formula": "SrSc5Al3", "space_group": "P6_3/mcm", "property": "magnetic ordering temperature, exchange couplings and magnons", "method": {"name": "r²SCAN linear response, with a classical Monte Carlo", "program": "The DFT code and UppASD 6.0.2"}, "notes": ["The spins are turned slightly, with all the electrons free to relax, and the energy is mapped on E = −Σ J e·e over pairs of unit vectors, so a positive J favours parallel spins.", "The Curie–Weiss temperature is much rougher than an ordering temperature, and can have the wrong sign where couplings compete.", "A coupling's neighbours are the number of such pairs that an atom of its first site has, on average.", "An element's sites are numbered as they come in the structure."], "caution": "Some of these results are doubtful; see the notes after them.", "structure": {"cell": {"a": 8.689, "c": 6.354}, "sites": [["Sc", "4d", "1/3", "2/3", 0], ["Sc", "6g", 0.3381, 0, 0.25], ["Sr", "2b", 0, 0, 0], ["Al", "6g", 0.6567, 0, 0.25]], "relaxed_in": "r²SCAN", "starting_structure": "a guess, made by putting other elements into a known structure and scaling its cell"}, "values": {"curie_temperature_K": 72, "mean_field_temperature_K": 117, "curie_weiss_temperature_K": 117, "model_keeps_the_order": true, "magnon_bandwidth_meV": 174, "mean_spins_with_what_they_induce_μB": {"Sc1": 0.73}, "chief_couplings": [{"pair": "Sc1–Sc1", "distance_Å": 3.18, "neighbours": 2, "J_meV": 10.4}, {"pair": "Sc1–Sc1", "distance_Å": 5.02, "neighbours": 3, "J_meV": 3.6}, {"pair": "Sc1–Sc1", "distance_Å": 5.94, "neighbours": 6, "J_meV": 0.6}, {"pair": "Sc1–Sc1", "distance_Å": 6.35, "neighbours": 2, "J_meV": -3.6}, {"pair": "Sc1–Sc1", "distance_Å": 8.1, "neighbours": 6, "J_meV": -0.44}, {"pair": "Sc1–Sc1", "distance_Å": 9.53, "neighbours": 2, "J_meV": 1.4}]}, "ground_state": {"method": "r²SCAN", "program": "dft", "energy_above_hull_meV_per_atom": 148, "magnetic_order": "ferromagnetic", "kind_of_order_is_decided_in_this_method": false}, "notes_on_the_results": {"notes": ["In this calculation it is a metal. The moment on Sc2 (0.20 μB) counts as induced, and not as a spin. Induced moments are by Hirshfeld's partitioning.", "All of one atom's couplings add up to: Sc1 +30.2 meV. The model fades them out between 12 and 24 Å, and each sum is of the faded ones, though the chief couplings are given whole.", "In the model this order is stable against every small turn, so no spiral, canting or other order lies lower.", "Moments this small change their size as they turn, which the model leaves out, so the temperatures may be wrong by a factor of two or more. Couplings that oppose this order cancel 33% of those that favour it. The Monte Carlo's figure is sensitive to errors in that share.", "The magnons are from linear spin-wave theory without anisotropy, and the stiffness D of ħω = Dq² is 240 meV Å², the geometric mean of three principal values that run from 180 to 430. That is an exchange stiffness A of 0.68 pJ/m. But the long waves depend too much on distant couplings for that to be given as a value. The higher magnons would be broadened by the electrons' spin flips. The model holds these small moments at a fixed size, so its magnons may be far off.", "The response is on a k-mesh of 288 points, with a smearing of 0.1 eV.", "A metal's distant couplings converge slowly. In our test on 142 metals of up to 16 atoms, by the force theorem, a k-mesh 1.5 times as fine, with the couplings faded out by 36 Å, changed the mean-field temperature by a median 1%. It changed those stiffnesses and magnon speeds that we would give as values by a median 3%, and one in ten by over 14%, and it reversed the order's stability against small turns in 9 of the metals.", "The remaining notes are on the crystal's structure and ground state.", "The magnetic order is undecided, since the lowest states are too close to rank with confidence. DFT often gives a metal weak moments that the real one lacks, so this one's may not be real."]}, "run_times": {"this_property": ["r²SCAN single point (18 atoms, 45 k-points, spin-polarised, light settings): 21 s on 4 vCPUs (AMD EPYC).", "r²SCAN single point with exchange couplings (18 atoms, 288 k-points, spin-polarised): 20 min on 16 vCPUs (Intel Xeon).", "UppASD, classical Heisenberg Monte Carlo temperature scan with the model's ground state and spin waves (4 spins and 1,162 couplings per cell, supercells of some thousands of spins): 5.3 min on 2 vCPUs (AMD EPYC).", "Together these used 5.6 vCPU-hours."]}}